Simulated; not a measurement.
{"formula": "Cs3AgSi4", "space_group": "Pmmn", "property": "orbital make-up of the electronic states", "method": {"name": "r²SCAN, with Löwdin's projections of the states", "program": "our DFT code", "known_error": "In our tests on 61 crystals, our DFT code and VASP agreed within 0.05 eV on a centre and 1 point on a share nine times in ten, but another choice of orbitals often changes a share by 10 to 60% of itself, and typically moves a centre by 0.1 eV, or by 0.3 for an early metal's d and 0.7 for a metal's p."}, "notes": ["Our DFT code projects the states on free atoms' orbitals, made orthogonal by Löwdin's method, and our own script averages over energy, so counts and shares are approximate.", "A shell's centre is the mean energy of the middle 80% of its filled states, over all its element's atoms, and its marks are the means around their 10% and 90% points. Its count includes its share of the bonds, so a formally empty shell has one too.", "Energies are from the valence-band top, and states are counted down to −12 eV, or −17 for Cs 5p and Si 3p. A shell may have gaps between its marks, so its centre is a mean and needn't be a level. Weight in a distant band can pull a mark far out, and the centre too.", "The shares of the highest filled and the lowest empty state are means over any states that are degenerate with them. Those within 0.3 eV can differ, since a flatter band nearby can outweigh that state.", "The empty d shell of Cs isn't projected on, so the other atoms' shares take in part of that weight.", "These states are calculated without spin–orbit coupling, which would split Cs 5p.", "The remaining notes are on the crystal's structure and ground state.", "In an intermetallic compound, boride, carbide or silicide of a transition metal, the gap in r²SCAN can be too wide as well as too narrow."], "caution": "Some of these results are doubtful; see the notes after them.", "structure": {"origin_choice": 2, "cell": {"a": 7.22, "b": 12.993, "c": 6.095}, "sites": [["Cs", "2a", 0.25, 0.25, 0.0684], ["Cs", "4e", 0.25, 0.0188, 0.6529], ["Ag", "2b", 0.25, 0.75, 0.7999], ["Si", "4e", 0.25, 0.6521, 0.1688], ["Si", "4f", 0.5756, 0.25, 0.5718]], "relaxed_in": "r²SCAN", "starting_structure": "a guess, made by putting other elements into another crystal's structure, and relaxing or resizing it with learned potentials"}, "values": {"filled_shells": {"Cs 5p": {"electrons_per_atom": 6.0, "centre_eV": -9.35, "lower_mark_eV": -9.8, "upper_mark_eV": -9.0}, "Ag 4d": {"electrons_per_atom": 9.8, "centre_eV": -4.25, "lower_mark_eV": -5.5, "upper_mark_eV": -3.6}, "Si 3p": {"electrons_per_atom": 3.1, "centre_eV": -1.8, "lower_mark_eV": -7.3, "upper_mark_eV": -0.3}}, "shares_within_0.3_eV_of_the_valence_band_top_percent": {"Si 3p": 83, "Ag 4d": 5, "the rest": 11}, "shares_within_0.3_eV_of_the_conduction_band_bottom_percent": {"Si 3p": 54, "Ag 4d": 1, "the rest": 45}, "shares_of_the_highest_filled_state_percent": {"Si 3p": 78, "Ag 4d": 9, "the rest": 13}, "shares_of_the_lowest_empty_state_percent": {"Si 3p": 55, "Ag 4d": 1, "the rest": 44}}, "ground_state": {"method": "r²SCAN", "program": "our DFT code", "energy_above_hull_meV_per_atom": 0, "magnetic_order": "none"}, "notes_on_the_results": {"notes": ["The highest energy at which Cs 5p holds most of the states is −8.97 eV, and the next band begins 2.10 eV above that.", "The rest of the states lies in shells that aren't named, such as most elements' outer s, or in no orbital, as between the atoms. At the conduction-band bottom it is so large that the named shells are a poor description. Most metals' empty p shells aren't projected on, so their neighbours' counts and shares take in part of that weight."]}, "run_times": {"this_property": ["Our DFT code, r²SCAN single point with density of states (16 atoms, 48 k-points, 360-point k-mesh for the density of states): 34 s on 16 vCPUs (Intel Xeon)."]}}